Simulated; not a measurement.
{"subject": "Segregation of C to the Σ19 (116)[1-10] symmetric tilt boundary of Mo (bcc)", "series": ["Guests at the Σ19 (116)[1-10] symmetric tilt boundary of Mo (bcc), in which the guest changes", "C at the grain boundaries of Mo (bcc), in which the boundary changes", "C at the Σ19 (116)[1-10] symmetric tilt boundary of bcc metals, in which the host changes"], "method": "Plane-wave PAW r²SCAN, at a cutoff of 450 eV, with no spin–orbit coupling, zero-point energy or entropy. The periodic cell has 108 sites and one guest for every 0.61 nm² of the boundary, 8.2 Å from its images. Its size is fixed, and its second boundary, whose atoms are held, is 14.1 Å away. The learned potential PET-MAD proposed forms at the boundary from 180 starts. r²SCAN relaxed 19 of those forms, mostly the likeliest to be lowest. The perfect crystal, in a cell of 128 sites, was searched likewise. The starts had the guest both on sites and in holes, and an atom that it replaces goes to the perfect crystal. A guest beside a vacancy wasn't tried, and a large one may lie lower there. Relaxations ran to 0.015 eV/Å, looser than the program's default, on 6 k-points with a Gaussian smearing of 0.25 eV. Each energy is a single point on 32 k-points, at a smearing of 0.15 eV, with a search for lower electronic states, extrapolated to no smearing. In those the program solves a few k-points and interpolates to the rest, which isn't its default, and the search's trials take a coarser mesh. The other cells' meshes are about as dense. The other methods are such single points on r²SCAN's lowest structures, scaled to their own volume of Mo: PBEsol (390 eV, lengths × 0.9932) and RPBE (390 eV, lengths × 1.008). Neighbours are an element's atoms up to 1.25 times as far as its nearest. A segregation energy is a form's energy less that of the guest's lowest form in the perfect crystal, so a negative one means that the boundary binds it. Whether the guest would dissolve or precipitate isn't tested.", "known_errors": "In our tests on 14 cases in metals, twice the area moved the lowest segregation energy by 0.04 eV on average (6% of the mean size, and at most 0.20 eV), and the change in the work of separation by 0.05 eV on average (5% of the mean size, and at most 0.39 eV). Harder searches on other potentials found a form over 0.05 eV lower, in the bulk or at the boundary, in none of 40 random cases, and on the faces in 1 of 40.", "lab_check": "This sort missed its lab check, of segregation energies in metals. Differences between guests' enthalpies in one metal were off by 0.43 eV, or 139% of their measured size. The median of three of our higher-energy boundaries stood for a polycrystal. Ours is the lowest site's energy at 0 K, while a measurement is made hot, and averages over many sites.", "clean_boundary": {"method": "r²SCAN", "crystal": "bcc", "sigma": 19, "disorientation_deg": 26.53, "energy_J_m2": 2.155, "excess_volume_A": 0.3, "work_of_separation_J_m2": 4.65, "roomiest_hole_radius_A": 2.23, "roomiest_hole_radius_in_the_bulk_A": 1.76, "repeat_in_coincidence_cells": 1, "found_by": "A search of 2,052 trials on interatomic potentials, ranked by the learned PET-MAD, varied the grains' slide, the boundary's number of atoms and its repeat, at the crystal's composition. r²SCAN relaxed the lowest candidates, and this is the lowest of those that ended soundly, or the simplest that ties with it. Another form lies within 3% of its energy."}, "in_the_perfect_crystal": [{"form": "interstitial", "r²SCAN": {"nearest_site_of_the_clean_cell_A": 1.58, "guest_to_neighbours_A": {"Mo": [1.94, 1.94, 2.18, 2.18, 2.18, 2.18]}, "guest_Voronoi_volume_A3": 9.2, "largest_move_of_the_host_A": 0.37, "guest_Bader_charge_e": -1.55}}, {"form": "in place of Mo", "r²SCAN": {"site_without_the_guest": {"neighbours": "14 Mo at a mean 2.91 Å", "Voronoi_volume_A3": 15.6}, "guest_off_that_site_A": 1.31, "guest_to_neighbours_A": {"Mo": [2.12, 2.12, 2.12, 2.12, 2.12]}, "guest_Voronoi_volume_A3": 13.0, "largest_move_of_the_host_A": 0.28, "guest_Bader_charge_e": -1.35, "above_the_lowest_eV": 1.39}}], "at_the_boundary": [{"form": "interstitial, 0.6 Å from the plane", "such_places_per_nm2": 3.27, "r²SCAN": {"nearest_site_of_the_clean_cell_A": 2.15, "guest_to_neighbours_A": {"Mo": [2.13, 2.13, 2.23, 2.24, 2.27, 2.39, 2.39]}, "guest_Voronoi_volume_A3": 10.3, "largest_move_of_the_host_A": 0.35, "guest_Bader_charge_e": -1.53, "segregation_energy_eV": -2.5}}, {"form": "interstitial, 2.3 Å from the plane", "such_places_per_nm2": 3.27, "r²SCAN": {"nearest_site_of_the_clean_cell_A": 1.28, "guest_to_neighbours_A": {"Mo": [2.09, 2.15, 2.15, 2.19, 2.19, 2.2]}, "guest_Voronoi_volume_A3": 10.4, "largest_move_of_the_host_A": 0.82, "guest_Bader_charge_e": -1.54, "segregation_energy_eV": -2.16}}, {"form": "interstitial, 1.2 Å from the plane", "such_places_per_nm2": 3.27, "r²SCAN": {"nearest_site_of_the_clean_cell_A": 1.98, "guest_to_neighbours_A": {"Mo": [2.12, 2.15, 2.16, 2.16, 2.17, 2.25]}, "guest_Voronoi_volume_A3": 10.5, "largest_move_of_the_host_A": 0.17, "guest_Bader_charge_e": -1.51, "segregation_energy_eV": -2.16}}, {"form": "off its site, 0.6 Å from the plane, with one Mo site (the tightest) left empty 3.2 Å away", "such_places_per_nm2": 3.27, "r²SCAN": {"site_without_the_guest": {"neighbours": "11 Mo at a mean 2.75 Å", "Voronoi_volume_A3": 14.7}, "guest_off_that_site_A": 3.16, "guest_to_neighbours_A": {"Mo": [2.12, 2.2, 2.21, 2.21, 2.33, 2.33, 2.34]}, "guest_Voronoi_volume_A3": 10.3, "largest_move_of_the_host_A": 0.42, "guest_Bader_charge_e": -1.55, "segregation_energy_eV": -1.77}}, {"form": "interstitial, 0.5 Å from the plane", "such_places_per_nm2": 6.54, "r²SCAN": {"nearest_site_of_the_clean_cell_A": 1.43, "guest_to_neighbours_A": {"Mo": [2.0, 2.02, 2.29, 2.31, 2.41, 2.48]}, "guest_Voronoi_volume_A3": 12.1, "largest_move_of_the_host_A": 0.91, "guest_Bader_charge_e": -1.47, "segregation_energy_eV": -1.38}}, {"form": "interstitial, 0.5 Å from the plane", "such_places_per_nm2": 3.27, "r²SCAN": {"nearest_site_of_the_clean_cell_A": 1.61, "guest_to_neighbours_A": {"Mo": [2.01, 2.05, 2.11, 2.18, 2.18, 2.22]}, "guest_Voronoi_volume_A3": 10.1, "largest_move_of_the_host_A": 0.4, "guest_Bader_charge_e": -1.56, "segregation_energy_eV": -1.26}}, {"form": "off its site, 2.7 Å from the plane, with one Mo site left empty 3.2 Å away", "such_places_per_nm2": 3.27, "r²SCAN": {"site_without_the_guest": {"neighbours": "11 Mo at a mean 2.79 Å", "Voronoi_volume_A3": 15.7}, "guest_off_that_site_A": 3.21, "guest_to_neighbours_A": {"Mo": [2.08, 2.16, 2.17, 2.17, 2.22, 2.22]}, "guest_Voronoi_volume_A3": 10.4, "largest_move_of_the_host_A": 0.99, "guest_Bader_charge_e": -1.55, "segregation_energy_eV": -1.24}}, {"form": "interstitial, 1.0 Å from the plane", "such_places_per_nm2": 3.27, "r²SCAN": {"nearest_site_of_the_clean_cell_A": 1.55, "guest_to_neighbours_A": {"Mo": [1.99, 2.02, 2.12, 2.18, 2.18, 2.21]}, "guest_Voronoi_volume_A3": 9.6, "largest_move_of_the_host_A": 0.44, "guest_Bader_charge_e": -1.58, "segregation_energy_eV": -1.07}}, {"form": "in place of Mo, 2.5 Å from the plane", "such_places_per_nm2": 3.27, "r²SCAN": {"site_without_the_guest": {"neighbours": "13 Mo at a mean 2.88 Å", "Voronoi_volume_A3": 15.7}, "guest_off_that_site_A": 0.69, "guest_to_neighbours_A": {"Mo": [2.03, 2.1, 2.31, 2.31, 2.31]}, "guest_Voronoi_volume_A3": 11.4, "largest_move_of_the_host_A": 1.02, "guest_Bader_charge_e": -1.46, "segregation_energy_eV": -1.07}}, {"form": "interstitial, 1.0 Å from the plane", "such_places_per_nm2": 6.54, "r²SCAN": {"nearest_site_of_the_clean_cell_A": 1.58, "guest_to_neighbours_A": {"Mo": [2.02, 2.04, 2.06, 2.08, 2.22, 2.24]}, "guest_Voronoi_volume_A3": 9.5, "largest_move_of_the_host_A": 0.5, "guest_Bader_charge_e": -1.52, "segregation_energy_eV": -1.05}}, {"form": "interstitial, 2.1 Å from the plane", "such_places_per_nm2": 6.54, "r²SCAN": {"nearest_site_of_the_clean_cell_A": 1.49, "guest_to_neighbours_A": {"Mo": [2.03, 2.05, 2.06, 2.06, 2.23, 2.27]}, "guest_Voronoi_volume_A3": 9.6, "largest_move_of_the_host_A": 1.06, "guest_Bader_charge_e": -1.51, "segregation_energy_eV": -1.04}}, {"form": "interstitial, 2.1 Å from the plane", "such_places_per_nm2": 3.27, "r²SCAN": {"nearest_site_of_the_clean_cell_A": 1.63, "guest_to_neighbours_A": {"Mo": [1.99, 2.0, 2.16, 2.18, 2.18, 2.2]}, "guest_Voronoi_volume_A3": 9.5, "largest_move_of_the_host_A": 0.38, "guest_Bader_charge_e": -1.54, "segregation_energy_eV": -0.98}}, {"form": "interstitial, 0.3 Å from the plane", "such_places_per_nm2": 6.54, "r²SCAN": {"nearest_site_of_the_clean_cell_A": 1.81, "guest_to_neighbours_A": {"Mo": [1.95, 1.95, 2.06, 2.07]}, "guest_Voronoi_volume_A3": 12.7, "largest_move_of_the_host_A": 0.15, "guest_Bader_charge_e": -1.28, "segregation_energy_eV": -0.94}}, {"form": "interstitial, 2.6 Å from the plane", "such_places_per_nm2": 3.27, "r²SCAN": {"nearest_site_of_the_clean_cell_A": 1.55, "guest_to_neighbours_A": {"Mo": [2.0, 2.0, 2.18, 2.18, 2.18, 2.2]}, "guest_Voronoi_volume_A3": 9.6, "largest_move_of_the_host_A": 0.5, "guest_Bader_charge_e": -1.53, "segregation_energy_eV": -0.92}}, {"form": "interstitial, 0.5 Å from the plane", "such_places_per_nm2": 6.54, "r²SCAN": {"nearest_site_of_the_clean_cell_A": 1.47, "guest_to_neighbours_A": {"Mo": [2.01, 2.03, 2.09, 2.11, 2.19, 2.2]}, "guest_Voronoi_volume_A3": 9.4, "largest_move_of_the_host_A": 0.61, "guest_Bader_charge_e": -1.53, "segregation_energy_eV": -0.92}}, {"form": "interstitial, 2.5 Å from the plane", "such_places_per_nm2": 6.54, "r²SCAN": {"nearest_site_of_the_clean_cell_A": 1.47, "guest_to_neighbours_A": {"Mo": [2.01, 2.02, 2.08, 2.13, 2.21, 2.26]}, "guest_Voronoi_volume_A3": 9.6, "largest_move_of_the_host_A": 0.62, "guest_Bader_charge_e": -1.51, "segregation_energy_eV": -0.59}}, {"form": "near a site of Mo, whose atom it has pushed into a hole, 1.9 Å from the plane", "such_places_per_nm2": 3.27, "r²SCAN": {"site_without_the_guest": {"neighbours": "11 Mo at a mean 2.79 Å", "Voronoi_volume_A3": 15.7}, "guest_off_that_site_A": 1.08, "guest_to_neighbours_A": {"Mo": [2.09, 2.1, 2.12, 2.12, 2.16, 2.29]}, "guest_Voronoi_volume_A3": 10.6, "largest_move_of_the_host_but_for_the_pushed_atom_A": 0.32, "guest_Bader_charge_e": -1.5, "segregation_energy_eV": -0.56}}], "lowest_form": {"segregation_energy_eV": {"r²SCAN": -2.5, "PBEsol": -2.54, "RPBE": -2.24}, "agreement": "The methods agree on the sign. In r²SCAN, PBEsol and RPBE the boundary binds the guest. They span 0.30 eV, or 12% of the largest."}, "cohesion": {"method": "The cell is parted at the weakest cut that was found for the clean boundary (others may be as weak) by 13 Å of vacuum, with a dipole correction, and relaxed. The change in the work of separation is the guest's energy on the faces less that in its lowest form at the boundary (Rice and Wang's measure), so a positive one strengthens it and a negative one embrittles it. This is ideal brittle parting, with no plasticity, and it matters only as far as the guest gathers there. r²SCAN relaxed 4 of the potential's forms on the faces.", "lab_check": "This sort passed its lab check, of the sign of a guest's effect on cohesion in metals. Most of those measurements are loose, and the size of the change is unchecked.", "with_the_guest_in_its_lowest_form_on_or_just_under_either_face": {"form": "added, 0.1 Å beyond the outermost plane of a face", "r²SCAN": {"guest_to_neighbours_A": {"Mo": [2.14, 2.14, 2.17, 2.2, 2.2]}, "largest_move_of_the_host_A": 0.25, "guest_Bader_charge_e": -1.4, "change_in_work_function_eV": 0.26, "segregation_energy_eV": -2.7}, "change_in_work_of_separation_eV_per_guest": {"r²SCAN": -0.2, "PBEsol": -0.05, "RPBE": -0.21}, "at_this_coverage": {"r²SCAN": {"J_m2": -0.05, "percent_of_the_clean_work": -1.1}}, "agreement": "In r²SCAN and RPBE it lowers the work of separation of the boundary. In PBEsol the value is within 0.05 eV of zero. They span 0.16 eV, or 76% of the largest."}, "with_the_guest_left_where_that_cut_finds_it": {"form": "added, 0.3 Å beneath the outermost plane of a face, though open to the vacuum", "r²SCAN": {"guest_to_neighbours_A": {"Mo": [2.1, 2.16, 2.16, 2.21, 2.25]}, "largest_move_of_the_host_A": 0.18, "guest_Bader_charge_e": -1.4, "change_in_work_function_eV": 0.05, "segregation_energy_eV": -2.42}, "change_in_work_of_separation_eV_per_guest": {"r²SCAN": 0.08, "PBEsol": 0.19, "RPBE": 0.05}, "at_this_coverage": {"r²SCAN": {"J_m2": 0.02, "percent_of_the_clean_work": 0.5}}, "agreement": "In r²SCAN and PBEsol it raises the work of this parting, which isn't the easiest. In RPBE the value is within 0.05 eV of zero. They span 0.14 eV, or 74% of the largest."}}, "structure": {"about": "The lowest form at the boundary, relaxed in r²SCAN, in Å, from the guest outwards. The boundary is normal to z.", "cell": [[4.456, 6.867, 0.0], [-4.456, 6.867, 0.0], [0.0, 0.0, 28.196]], "atoms": "C 0.00 0.00 0.00; Mo -2.12 0.09 0.17; Mo 2.12 0.09 0.18; Mo 0.00 0.51 2.17; Mo 0.00 0.50 -2.18; Mo 0.00 2.27 -0.04; Mo 0.00 -2.00 1.31; Mo 0.00 -1.98 -1.34; Mo 2.28 -2.48 -0.04; Mo -2.28 -2.48 -0.03; Mo 2.24 2.52 -1.69; Mo -2.24 2.52 -1.69; Mo 2.23 2.56 1.67; Mo -2.23 2.56 1.67; Mo 2.22 -1.65 2.76; Mo -2.23 -1.65 2.76; Mo 2.22 -1.66 -2.80; Mo -2.22 -1.66 -2.80; Mo 2.24 0.84 3.68; Mo -2.24 0.84 3.68; Mo 0.00 3.01 3.20; Mo 0.00 2.98 -3.23; Mo -2.23 0.82 -3.72; Mo 2.23 0.82 -3.73; Mo 0.00 -1.31 4.25; Mo 0.00 -1.34 -4.29; Mo 0.00 -4.57 -0.03; Mo 0.00 -3.88 3.19; Mo 0.00 4.86 1.35; Mo 0.00 4.85 -1.40; Mo 0.00 -3.92 -3.22; Mo 0.00 1.21 5.24; Mo 0.00 1.17 -5.28; Mo 2.23 3.38 4.73; Mo -2.23 3.38 4.73; Mo -2.23 3.34 -4.76; Mo 2.23 3.34 -4.76; Mo 2.23 -0.95 5.76; Mo -2.23 -0.95 5.76; Mo 2.23 -1.00 -5.80; Mo -2.23 -1.00 -5.80; Mo 0.00 -6.37 2.10; Mo 0.00 -6.39 -2.16; Mo 0.00 -3.11 6.27; Mo 0.00 5.57 4.26; Mo 0.00 5.54 -4.31; Mo 0.00 -3.17 -6.30; Mo 2.23 1.58 6.75; Mo -2.23 1.58 6.75; Mo 0.00 3.69 -6.30; Mo 0.00 3.75 6.27; Mo 2.23 1.52 -6.80; Mo -2.23 1.52 -6.80; Mo 0.00 -0.57 7.31; Mo 0.00 -0.64 -7.33; Mo 0.00 -5.65 5.23; Mo 0.00 -5.69 -5.27; Mo 0.00 1.95 8.30; Mo 0.00 1.88 -8.34; Mo 2.23 -2.75 7.80; Mo -2.23 -2.75 7.80; Mo 2.23 -2.81 -7.84; Mo -2.23 -2.81 -7.84; Mo 2.23 -0.21 8.82; Mo -2.23 -0.21 8.82; Mo 2.23 -0.28 -8.89; Mo -2.23 -0.28 -8.89; Mo 0.00 6.23 -7.34; Mo 0.00 -4.91 8.29; Mo 0.00 -2.37 9.35; Mo 0.00 6.29 7.31; Mo 0.00 -2.45 -9.37; Mo 0.00 -4.99 -8.33; Mo 2.23 2.29 9.78; Mo -2.23 2.29 9.78; Mo -2.23 2.23 -9.85; Mo 2.23 2.23 -9.85; Mo 0.00 4.41 -9.37; Mo 0.00 4.50 9.35; Mo 0.00 0.16 10.40; Mo 0.00 0.07 -10.42; Mo 2.23 -1.98 10.87; Mo -2.23 -1.98 10.87; Mo 2.23 -2.09 -10.92; Mo -2.23 -2.09 -10.92; Mo 0.00 2.65 11.28; Mo 0.00 2.57 -11.33; Mo 0.00 -4.22 11.28; Mo 0.00 -4.30 -11.33; Mo 2.23 0.50 11.94; Mo -2.23 0.50 11.94; Mo 2.23 0.42 -12.01; Mo -2.23 0.42 -12.01; Mo 0.00 -6.71 10.40; Mo 0.00 -6.80 -10.42; Mo 0.00 -1.69 -12.45; Mo 0.00 -1.55 12.48; Mo 2.23 3.02 12.66; Mo -2.23 3.02 12.66; Mo 2.23 2.92 -12.78; Mo -2.23 2.92 -12.78; Mo 0.00 5.18 -12.45; Mo 0.00 5.32 12.48; Mo 0.00 0.72 -13.62; Mo 2.23 -1.41 14.05; Mo -2.23 -1.41 14.05; Mo 0.00 3.28 14.04; Mo 0.00 -3.58 14.04; Mo 0.00 -6.15 -13.62"}, "run_times": ["relaxations with the learned potential PET-MAD, which propose the guest's sites, 3 runs (108 to 128 atoms): 76 to 338 s each on 16 vCPUs (AMD EPYC).", "r²SCAN relaxation, 40 runs (108 to 129 atoms): 161 to 1,539 s each on 8 vCPUs (AMD EPYC, Intel Xeon).", "r²SCAN single point, with a search for lower electronic states, in the DFT code, 2 runs (108 to 128 atoms): 340 to 644 s each on 16 vCPUs (AMD EPYC).", "r²SCAN single point, with a search for lower electronic states, in the DFT code, 21 runs (108 to 129 atoms): 32 to 84 s each on one H200.", "r²SCAN single point, with a search for lower electronic states, in the DFT code (128 atoms): 37 s on one H100.", "PBEsol stresses of the perfect crystal, for its lattice, in the DFT code (1 atoms): 5 s on 16 vCPUs (AMD EPYC).", "PBEsol single point, with a search for lower electronic states, in the DFT code (129 atoms): 225 s on 16 vCPUs (AMD EPYC).", "PBEsol single point, with a search for lower electronic states, in the DFT code, 6 runs (108 to 128 atoms): 21 to 26 s each on one H200.", "RPBE stresses of the perfect crystal, for its lattice, in the DFT code (1 atoms): 4 s on 16 vCPUs (AMD EPYC).", "RPBE single point, with a search for lower electronic states, in the DFT code (129 atoms): 192 s on 16 vCPUs (AMD EPYC).", "RPBE single point, with a search for lower electronic states, in the DFT code, 6 runs (108 to 128 atoms): 19 to 34 s each on one H200."]}